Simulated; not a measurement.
{"what": "One Cl atom of 25 eV hits bare Si(100), with buckled dimers (p(2×2)), after adding 13.5 F per nm², along the normal, as an ion from a plasma would", "aimed_at": "a point 0.1 Å from the highest Si atom", "series": "Other records change one of the energy, the projectile, the angle, the aim and the surface.", "method": "Born–Oppenheimer dynamics on r²SCAN forces from plane-wave PAW DFT in VASP, at a cutoff of 400 eV, with the PAW files Si_GW, H_GW, F_GW_new and Cl_h, the Γ point, Gaussian smearing of 0.08 eV and no dipole correction. Our script moved the atoms by velocity Verlet, with a varying time step. The slab was relaxed in r²SCAN, to forces of 0.04 eV/Å, and starts at rest, with no thermal or zero-point motion. The Cl arrives as a neutral atom with 25 eV far from the surface, and stands for an ion that has been neutralised on its way in. It starts spin-polarised, and the total spin is free to change. The atoms at the slab's back are on weak springs, with friction and a mass of at least 16 daltons, so that they take up the shock as a deep solid would. Atoms over 6.1 Å to the side of the first contact have a weaker friction, which takes up what would have spread sideways, unless the projectile has touched them or they're off their sites. Spin-polarised states are tried as atoms come loose. They're also tried every 70 steps while a bond is broken. From 49 fs on, up to 32 more trials come every four steps while a recoil of B, C, N, O, S, Se, Mo or W that has been torn from its bonds has no moment, or has come back with a high spin (when a lower one is tried), and up to 20 of them every ten steps while a bond is broken and there's no spin. A torn recoil counts as loose. If a trial's state is lower, and the atom or group that gains the moment is loose, that gets the difference back as motion, having been pulled back by too high a state. Otherwise the difference is lost. Whatever comes clear of the slab is taken out of the cell, and its energy is corrected for the rest of its way by calculating it and the slab apart. The run ends 60 fs after the last atom had 1 eV or was on its way out, or at a limit of time or steps. It goes on for up to 510 fs after the hardest collision while a halogen, or a projectile heavier than He, is driven in and most of the energy is potential, since it may then rebound. If a bond has changed, an atom other than H is over 2 Å from its place, or the slab has gained or lost an atom, it's then relaxed with its back held, which is a sudden quench.", "surface": "The slab was cut from the bulk crystal, with 7 atomic layers and an H-capped back. The lowest 2 layers and their H are held. The p(2×2) buckling stands in for the real face's closely related c(4×2). The modified layer is the lowest of 15,369 structures that a search on learned potentials tried, of which r²SCAN+rVV10 in our DFT code relaxed and ranked the best. It needn't be the form that a plasma leaves. For this impact it was repeated sideways, to 2 times the area. The cell is Si₁₁₂F₃₂H₃₂, over 236 Å², and 10.9 Å thick. Here only 64 atoms count as its back, and the rest are free. Before the impact, as judged by distance, 32 of the cell's 32 F atoms are already bonded to the host (as 4 SiF, 8 SiF₂ and 4 SiF₃).", "known_errors": "This is one trajectory, and no yield or mean. The first collision changes smoothly with the aim and the energy, but what leaves and what damage stays can change wholly with a shift of a few tenths of an Å, as a real surface's vibrations would bring. The surface is undamaged, where one under a plasma is soon disordered. The electrons stay in their ground state, so an ion's neutralisation energy and any heating of the electrons are left out. Along the part of its path that lies no more than 1 Å outside the slab, Lindhard and Scharff's formula puts the projectile's loss to them at 0.3 eV (1% of its energy), which is only a rough guide for so slow an atom. The usual cells' sizes and frictions were tested with the learned potential NEP89 and a ZBL repulsion, on 780 impacts of Ar at 25 to 75 eV on 13 surfaces, against cells of about 800 to 1,500 atoms, which for the amorphous ones were wider but no deeper. The projectile's fate was the same in 97%, and the energy that it kept differed by a mean 0.4% of the impact's. Where either cell lost an atom off its top, both lost as many in about 70%. The counts of broken bonds differed by 28% of their mean. This sort of impact hasn't been checked against measurements.", "depths": "Depths count down from the host's top, which is the highest atom of its own elements in the slab at rest, outside any loose molecule, and are negative above that. Bonds are judged by distance.", "first_atoms_near_the_line_of_flight_in_r²SCAN": [{"atom": "F", "depth_Å": -0.78, "off_the_line_by_Å": 1.3, "bonded_to": "1 Si", "its_shortest_bond_Å": 1.6, "Bader_charge_e": -0.83}, {"atom": "F", "depth_Å": -0.59, "off_the_line_by_Å": 1.5, "bonded_to": "1 Si", "its_shortest_bond_Å": 1.59, "Bader_charge_e": -0.83}, {"atom": "Si", "depth_Å": 0.0, "off_the_line_by_Å": 0.1, "bonded_to": "2 Si and 2 F", "its_shortest_bond_Å": 1.59, "Bader_charge_e": 1.69}, {"atom": "Si", "depth_Å": 2.37, "off_the_line_by_Å": 0.18, "bonded_to": "4 Si", "its_shortest_bond_Å": 2.33}], "outcome_in_r²SCAN": "The Cl stays, and once relaxed lies 1.4 Å above the host's top, bonded to 1 Si (2.04 Å). Nothing leaves within 334 fs. Once relaxed, atoms of the slab that have moved by over 1 Å: 2 Si and 5 F (the deepest began 2.4 Å beneath the host's top), of which 3 took a like atom's place. The furthest move is 3.14 Å. Bonds between its remaining atoms that are broken: 3 Si–Si and 2 Si–F. New ones: 3 Si–Si and 2 Si–F (1.60 to 2.49 Å).", "the_trajectory_in_r²SCAN": {"fs": 334, "steps": 171, "the_projectile's_greatest_depth_Å": -1.09, "its_closest_approaches_Å": {"F": 1.7, "Si": 1.5}, "greatest_kinetic_energy_of_one_of_the_slab's_atoms_eV": {"Si": {"in_the_trajectory": 9.75, "from_a_head-on_collision_of_two_free_atoms": 24.66}, "F": {"in_the_trajectory": 3.93, "from_a_head-on_collision_of_two_free_atoms": 22.72}}, "where_the_energy_is_at_the_end_eV": {"the_motion_of_all_that_left": 0.0, "the_motion_of_all_that_stayed": 8.96, "potential_energy": 10.06, "taken_up_by_friction": 6.32, "lost_by_the_total's_error": -0.33}, "some_steps": {"columns": ["fs", "the projectile's depth, Å", "its kinetic energy, eV", "its nearest atom, Å", "the slab's kinetic energy, eV", "the potential energy, eV"], "rows": [[0.8, -3.79, 25.18, "F 3.27", 0.0, -0.18], [6.1, -3.16, 25.13, "F 2.71", 0.0, -0.14], [11.5, -2.53, 24.28, "F 2.19", 0.04, 0.69], [17.0, -1.92, 19.77, "F 1.80", 0.58, 4.67], [23.2, -1.41, 4.98, "Si 1.50", 7.03, 13.07], [27.9, -1.29, 0.56, "Si 1.71", 16.43, 7.96], [58.0, -1.3, 0.76, "Si 2.39", 14.4, 9.89], [99.3, -1.25, 0.07, "Si 2.11", 7.92, 16.76], [140.2, -1.27, 0.17, "Si 2.28", 8.2, 15.46], [182.0, -1.21, 0.31, "Si 2.19", 9.3, 13.1], [263.6, -1.13, 0.16, "Si 2.15", 9.37, 11.27], [303.8, -1.11, 0.16, "Si 2.06", 10.06, 9.58]]}}, "the_hardest_collision": {"about": "The step with the greatest force on the projectile, before anything had left. Its potential energy counts from the slab at rest and the projectile far away, and is a single point in each method on r²SCAN's structures. ", "fs": 23.2, "depth_Å": -1.41, "nearest_atom": "Si", "distance_Å": 1.5, "r²SCAN_force_eV_per_Å": 46.9, "the_projectile's_kinetic_energy_eV": 4.98, "potential_energy_eV": {"r²SCAN": 13.07, "r²SCAN+rVV10": 12.93, "PBEsol": 12.18, "RPBE": 13.43}, "the_methods'_spread": "1.25 eV, which is 5% of the impact's energy"}, "afterwards": {"about": "The slab was relaxed in r²SCAN to forces of 0.05 eV/Å, which can leave a few tenths of an eV of strain. The lasting energy is that of this slab over the untouched slab's and the free projectile's. The other methods' are single points on r²SCAN's structures. One k-point couples the damage to its periodic images, so each method's value includes +0.06 eV, by which a shifted 2×2 mesh changes r²SCAN's on the same structures.", "lasting_energy_eV (negative is downhill)": {"r²SCAN": 0.23, "r²SCAN+rVV10": 0.02, "PBEsol": -0.3, "RPBE": 0.82}, "methods_on_its_sign": "they disagree", "starting_places_with_no_like_atom_within_1_Å": "1 Si and 3 F", "net_moment_before_and_after_μB": [0.0, 1.0], "the_projectile's_place": "-1.09 -1.01 1.39", "the_furthest_moves_of_over_1_Å": ["F from 2.97 0.66 -1.01 to 0.65 2.74 -1.38", "F from -0.86 1.23 0.59 to 0.80 -0.60 -0.80", "F from 1.29 -0.11 0.78 to 3.11 0.53 -0.63", "Si from -0.17 -0.07 -2.37 to -0.69 1.80 -1.17", "Si from -0.09 -0.03 0.00 to -0.09 -0.23 -2.17", "F from 3.28 2.53 0.93 to 4.09 4.08 0.97", "F from 1.13 2.60 -0.54 to 2.20 2.40 0.79"]}, "starting_structure": {"about": "36 atoms at and beneath the first contact, relaxed in r²SCAN. All places are in Cartesian Å, with x and y from the aim, and z from the host's top. The line of flight crosses x = y = 0 at z = 0.00.", "cell": [[10.872, 10.872, 0.0], [-10.872, 10.872, 0.0], [0.0, 0.0, 24.9]], "r²SCAN_gap_on_these_k-points_eV": 1.62, "atoms": ["F -1.68 -3.01 0.98", "F 3.28 2.53 0.93", "F 1.29 -0.11 0.78", "F 1.56 -3.60 0.70", "F -0.86 1.23 0.59", "F -0.97 4.36 0.53", "F 4.32 -0.94 0.50", "F -3.47 1.03 0.39", "F 2.15 4.71 0.37", "F 4.20 -4.02 0.35", "Si -0.09 -0.03 0.00", "Si -1.03 -2.13 -0.19", "Si 2.54 3.30 -0.23", "F -4.46 -3.15 -0.53", "F 1.13 2.60 -0.54", "Si 1.05 -3.25 -0.78", "F -2.50 -4.98 -0.81", "Si -4.03 1.87 -0.85", "Si -1.37 4.74 -0.96", "F 2.97 0.66 -1.01", "Si 3.97 -0.62 -1.02", "Si 2.79 -2.31 -2.12", "Si -2.49 3.08 -2.14", "Si 0.28 -4.99 -2.16", "Si -5.19 0.40 -2.23", "Si 3.51 3.65 -2.31", "Si -1.87 -1.82 -2.35", "Si -0.17 -0.07 -2.37", "Si -3.75 -0.93 -3.48", "Si -1.14 1.74 -3.52", "Si -1.04 -3.63 -3.59", "Si 1.58 -0.97 -3.61", "Si 0.27 3.14 -4.81", "Si 2.95 0.48 -4.86", "Si -2.50 0.44 -4.92", "Si 0.29 -2.33 -5.00"]}, "run_times": ["r²SCAN relaxation in VASP (176 atoms): 3,871 s on 32 vCPUs (AMD EPYC).", "single points of a free atom or molecule in VASP, in several spin states (r²SCAN) (1 atoms): 28 s on 16 vCPUs (AMD EPYC).", "a leg of a r²SCAN trajectory in VASP, 7 runs (177 atoms): 6,658 to 7,492 s each on 32 vCPUs (AMD EPYC, Intel Xeon).", "r²SCAN relaxation in VASP, after an impact (177 atoms): 10,887 s on 32 vCPUs (AMD EPYC).", "single points in VASP (r²SCAN, r²SCAN+rVV10, PBEsol, RPBE), 3 runs (176 to 177 atoms): 600 to 1,040 s each on 32 vCPUs (AMD EPYC, Intel Xeon).", "single points of a free atom or molecule in VASP, in several spin states (r²SCAN, r²SCAN+rVV10, PBEsol, RPBE) (1 atoms): 68 s on 16 vCPUs (AMD EPYC).", "single point in VASP (r²SCAN), 2 runs (176 to 177 atoms): 701 to 807 s each on 32 vCPUs (AMD EPYC).", "r²SCAN single point in VASP, with Bader's charges by critic2 (176 atoms): 1,008 s on 32 vCPUs (AMD EPYC)."]}